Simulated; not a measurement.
{"material": "amorphous Si₉₀Al₁₀ oxide", "family": "silicate, aluminate and oxynitride glasses", "design": {"Al": 10, "Mg": 0, "Sr": 0, "La": 0, "Y": 0, "Sc": 0, "Ta": 0, "Ti": 0, "nitrogen": 0}, "nominal_atomic_percent": {"Si": 30.51, "Al": 3.39, "O": 66.1}, "method": "One small cell of this glass, which a learned potential quenched from the melt. r²SCAN in the DFT code relaxed the atoms without spin, in a cell whose volume the potential had set, and HSE06 was run on the result. A gap lies between a cell's highest filled and lowest empty levels at Γ, so tail and defect states count. The formation energy is from the elements' crystals and O₂ and N₂ molecules, with no correction. The quench is many orders of magnitude faster than any real melt's, and the glass has no hydrogen or pores, so a deposited film may be denser or lighter. This composition may crystallise or unmix when it is really melted.", "check_against_measurements": "None of these values has been checked against measurements.", "atoms_in_the_cell": {"Al": 4, "O": 54, "Si": 24}, "shows_crystalline_order": false, "formation_energy_ev_per_atom": -2.923, "r2scan_gap_ev": 5.022, "hse06_gap_ev": 6.127, "relaxation": {"converged": true, "steps": 7, "energy_change_ev": -0.095, "largest_force_left_ev_per_angstrom": 0.014}, "structure_from_the_learned_potential": {"cubic_cell_side_angstrom": 10.709, "positions_angstrom": {"Al": [[1.147, 4.884, 7.948], [7.923, 10.549, 2.648], [5.231, 3.824, 8.458], [8.557, 8.026, 9.73]], "O": [[10.633, 1.999, 1.924], [5.096, 4.715, 2.513], [4.235, 1.11, 1.21], [8.165, 6.887, 8.432], [2.623, 4.816, 9.022], [2.841, 8.957, 7.768], [8.824, 1.092, 3.701], [7.549, 0.469, 7.846], [3.065, 2.394, 5.011], [1.531, 3.675, 6.748], [3.105, 10.679, 9.704], [3.625, 6.65, 1.366], [7.577, 4.807, 1.718], [9.449, 2.317, 10.4], [1.931, 7.25, 5.09], [6.566, 2.835, 8.156], [10.054, 7.373, 4.803], [8.488, 9.16, 3.49], [0.131, 8.403, 2.43], [6.228, 2.73, 1.13], [8.216, 4.444, 9.661], [0.938, 6.309, 0.987], [8.881, 6.81, 2.486], [6.068, 0.856, 10.051], [7.674, 2.139, 5.853], [0.523, 8.91, 6.541], [3.38, 4.982, 5.438], [3.536, 0.308, 3.545], [4.141, 8.28, 10.019], [9.159, 2.649, 7.881], [1.938, 2.279, 9.769], [2.158, 5.408, 3.16], [8.817, 0.222, 1.203], [7.536, 9.375, 9.708], [1.103, 0.257, 8.104], [0.943, 1.106, 4.129], [6.227, 7.076, 2.154], [7.606, 6.739, 0.033], [0.028, 4.35, 9.141], [2.433, 10.645, 5.849], [5.881, 5.371, 8.986], [4.152, 3.348, 7.234], [4.409, 3.044, 10.005], [7.015, 3.164, 3.618], [4.207, 6.858, 3.882], [6.184, 0.049, 2.71], [0.546, 6.291, 7.092], [9.738, 3.156, 4.254], [0.506, 0.343, 10.667], [5.285, 9.873, 8.3], [2.581, 4.179, 0.854], [1.918, 8.615, 0.606], [10.08, 8.112, 10.528], [4.24, 9.202, 1.814]], "Si": [[0.529, 7.39, 5.939], [10.393, 1.834, 3.484], [8.223, 2.505, 4.428], [2.778, 3.607, 10.044], [3.471, 8.295, 0.76], [9.44, 3.461, 9.271], [6.451, 3.817, 2.263], [4.882, 6.32, 2.546], [2.862, 6.121, 4.468], [7.402, 5.768, 9.292], [3.858, 9.455, 8.909], [7.618, 6.395, 1.632], [9.982, 1.164, 0.658], [2.516, 0.946, 4.612], [4.61, 10.709, 2.37], [7.725, 2.028, 7.46], [0.49, 7.898, 0.924], [2.207, 5.551, 1.572], [6.647, 10.472, 8.989], [1.696, 9.875, 7.042], [9.565, 7.997, 3.384], [5.234, 1.877, 0.224], [3.005, 3.56, 6.154], [1.644, 0.705, 9.571]]}}, "structure_relaxed_by_dft": {"cubic_cell_side_angstrom": 10.709, "positions_angstrom": {"Al": [[1.143, 4.872, 7.925], [7.911, 10.542, 2.654], [5.236, 3.859, 8.433], [8.57, 8.018, 9.71]], "O": [[10.589, 2.016, 1.944], [5.107, 4.717, 2.517], [4.229, 1.134, 1.232], [8.206, 6.872, 8.426], [2.632, 4.81, 9.002], [2.859, 8.972, 7.761], [8.793, 1.092, 3.71], [7.575, 0.483, 7.878], [3.081, 2.417, 4.986], [1.539, 3.65, 6.749], [3.104, 10.647, 9.733], [3.629, 6.657, 1.364], [7.591, 4.795, 1.742], [9.46, 2.283, 10.368], [1.923, 7.263, 5.043], [6.567, 2.839, 8.203], [10.045, 7.378, 4.809], [8.487, 9.149, 3.482], [0.133, 8.387, 2.44], [6.238, 2.741, 1.109], [8.23, 4.438, 9.669], [0.943, 6.296, 0.958], [8.888, 6.81, 2.478], [6.077, 0.836, 10.083], [7.612, 2.149, 5.867], [0.535, 8.906, 6.533], [3.358, 5.0, 5.44], [3.508, 0.301, 3.545], [4.159, 8.274, 10.01], [9.144, 2.688, 7.856], [1.93, 2.269, 9.752], [2.18, 5.414, 3.14], [8.818, 0.205, 1.213], [7.537, 9.368, 9.716], [1.104, 0.231, 8.137], [0.928, 1.148, 4.137], [6.24, 7.058, 2.164], [7.63, 6.739, 0.036], [0.046, 4.335, 9.141], [2.419, 10.684, 5.868], [5.9, 5.395, 8.965], [4.174, 3.356, 7.205], [4.4, 3.039, 9.987], [6.982, 3.13, 3.616], [4.223, 6.862, 3.885], [6.167, 0.052, 2.715], [0.567, 6.291, 7.066], [9.693, 3.15, 4.292], [0.521, 0.34, 10.708], [5.297, 9.888, 8.303], [2.57, 4.161, 0.844], [1.915, 8.594, 0.61], [10.083, 8.117, 10.534], [4.229, 9.22, 1.8]], "Si": [[0.541, 7.391, 5.921], [10.357, 1.856, 3.507], [8.19, 2.488, 4.453], [2.769, 3.604, 10.024], [3.471, 8.304, 0.743], [9.451, 3.459, 9.259], [6.451, 3.808, 2.259], [4.884, 6.32, 2.549], [2.869, 6.13, 4.456], [7.425, 5.763, 9.284], [3.878, 9.452, 8.908], [7.632, 6.383, 1.626], [9.98, 1.161, 0.671], [2.498, 0.973, 4.618], [4.594, 0.013, 2.38], [7.712, 2.045, 7.482], [0.482, 7.888, 0.933], [2.204, 5.541, 1.552], [6.66, 10.473, 8.997], [1.698, 9.88, 7.054], [9.565, 7.99, 3.388], [5.228, 1.88, 0.21], [3.009, 3.565, 6.146], [1.649, 0.685, 9.596]]}}, "run_times": ["a learned potential's quench at 7 K/ps in LAMMPS, 4 melts to a run, 4 runs (399 to 401 atoms): 4,412 to 4,621 s each on 4 vCPUs (AMD EPYC).", "a learned potential's quench of 6 small cells in LAMMPS (80 atoms): 240 s on 4 vCPUs (AMD EPYC).", "r²SCAN relaxation, 6 runs (80 to 82 atoms): 17 to 123 s each on 16 vCPUs (AMD EPYC, Intel Xeon).", "r²SCAN single point, 6 runs (80 to 82 atoms): 6 to 12 s each on 16 vCPUs (AMD EPYC).", "HSE06 single point, 6 runs (80 to 82 atoms): 13 to 43 s each on 16 vCPUs (AMD EPYC, Intel Xeon)."]}